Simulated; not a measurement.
{"formula": "Tm3AuO6", "space_group": "P-1", "property": "orbital make-up of the electronic states", "method": {"name": "r²SCAN, with Löwdin's projections of the states", "program": "our DFT code", "known_error": "In our tests on 61 crystals, our DFT code and VASP agreed within 0.05 eV on a centre and 1 point on a share nine times in ten, but another choice of orbitals often changes a share by 10 to 60% of itself, and typically moves a centre by 0.1 eV, or by 0.3 for an early metal's d and 0.7 for a metal's p."}, "notes": ["Our DFT code projects the states on free atoms' orbitals, made orthogonal by Löwdin's method, and our own script averages over energy, so counts and shares are approximate.", "A shell's centre is the mean energy of the middle 80% of its filled states, over all its element's atoms, and its marks are the means around their 10% and 90% points. Its count includes its share of the bonds, so a formally empty shell has one too.", "What a shell has below the lowest energy that is counted, as in the 2s bands of N, O and F, is left out, so its count can be short.", "Energies are from the valence-band top, and states are counted down to −12 eV. A shell may have gaps between its marks, so its centre is a mean and needn't be a level. Weight in a distant band can pull a mark far out, and the centre too.", "The shares of the highest filled and the lowest empty state are means over any states that are degenerate with them. Those within 0.3 eV can differ, since a flatter band nearby can outweigh that state.", "The rest of the states lies in shells that aren't named, such as most elements' outer s, or in no orbital, as between the atoms. Most metals' empty p shells aren't projected on, so their neighbours' counts and shares take in part of that weight.", "The d shell of Tm is wide enough to take in part of the neighbours' states, so its weight in the filled states can be too high.", "These states are calculated without spin–orbit coupling, which would split Au 5d.", "The remaining notes are on the crystal's structure and ground state.", "Tm is calculated as trivalent, with its 4f electrons held in the core, so their moment and levels are left out. Its PAW file is pslibrary's, regenerated with an added f projector that was set by agreement with VASP.", "Tm's empty 4f level may really lie below the conduction band, and narrow the gap.", "The gap in r²SCAN is usually too narrow, unless a real 4f level lies inside it.", "The ground state's values with spin–orbit coupling are our DFT code's without it, plus the changes that VASP finds in r²SCAN, since our DFT code can't add it with our PAW files that hold 4f electrons in the core."], "structure": {"cell": {"a": 3.491, "b": 5.457, "c": 6.934, "alpha": 89.6, "beta": 77.24, "gamma": 88.76}, "sites": [["Tm", "1a", 0, 0, 0], ["Tm", "2i", 0.3876, 0.5316, 0.263], ["Au", "1b", 0, 0, 0.5], ["O", "2i", 0.1286, 0.2008, 0.7154], ["O", "2i", 0.1679, 0.68, 0.6049], ["O", "2i", 0.4763, 0.2561, 0.0314]], "relaxed_in": "r²SCAN", "starting_structure": "a guess, made by putting other elements into another crystal's structure, and relaxing or resizing it with learned potentials"}, "values": {"filled_shells": {"Tm 5d": {"electrons_per_atom": 1.2, "centre_eV": -2.72, "lower_mark_eV": -5.0, "upper_mark_eV": -1.1}, "Au 5d": {"electrons_per_atom": 8.8, "centre_eV": -3.86, "lower_mark_eV": -6.0, "upper_mark_eV": -0.8}, "O 2p": {"electrons_per_atom": 4.9, "centre_eV": -2.17, "lower_mark_eV": -4.9, "upper_mark_eV": -0.6}}, "shares_within_0.3_eV_of_the_valence_band_top_percent": {"O 2p": 77, "Au 5d": 18, "Tm 5d": 3, "the rest": 2}, "shares_within_0.3_eV_of_the_conduction_band_bottom_percent": {"O 2p": 42, "Au 5d": 38, "Tm 5d": 10, "the rest": 10}, "shares_of_the_highest_filled_state_percent": {"O 2p": 74, "Au 5d": 23, "Tm 5d": 1, "the rest": 2}, "shares_of_the_lowest_empty_state_percent": {"Au 5d": 39, "O 2p": 38, "Tm 5d": 12, "the rest": 11}}, "ground_state": {"method": "r²SCAN", "program": "our DFT code", "energy_above_hull_meV_per_atom": 0, "magnetic_order_without_4f_moments": "none"}, "run_times": {"this_property": ["Our DFT code, r²SCAN single point with density of states (10 atoms, 160 k-points, 1,280-point k-mesh for the density of states): 30 s on 16 vCPUs (Intel Xeon)."]}}